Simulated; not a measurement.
{"formula": "Ra3In2O6", "space_group": "I4/mmm", "property": "Bader charges", "method": {"name": "r²SCAN, with Bader's analysis of the density", "program": "our DFT code", "known_error": "In our tests on over 100 crystals, our DFT code's and VASP's mean charges of an element differed by 0.01 e in the median, and by about 0.3 e at most, in perchlorates, where our DFT code's match a calculation with all the electrons."}, "notes": ["A Bader charge is not an oxidation state: in a salt it's usually smaller, and in an alloy it also counts how the atoms share the space.", "Our own script averages the atoms' charges, and gives any maximum of the density on a bond between two like atoms of a non-metal or metalloid to those atoms.", "The values leave out spin–orbit coupling.", "The remaining notes are on the crystal's structure and ground state.", "Nearly all the compounds of Ra from which the hull is built are copies of like elements' compounds, so a missing competing phase is likelier than usual.", "The gap of an oxide of Zn, Cd, In or tetravalent Sn in r²SCAN is often half the real one."], "values": {"mean_charges_e": {"Ra": 1.58, "In": 1.81, "O": -1.39}, "mean_basin_volumes_Å3": {"Ra": 27.4, "In": 13.7, "O": 15.5}}, "structure": {"cell": {"a": 4.248, "c": 22.428}, "sites": [["Ra", "2a", 0, 0, 0], ["Ra", "4e", 0, 0, 0.1832], ["In", "4e", 0, 0, 0.3971], ["O", "4e", 0, 0, 0.3042], ["O", "8g", 0, 0.5, 0.0853]], "relaxed_in": "r²SCAN", "starting_structure": "a guess, made by putting other elements into another crystal's structure, with its cell estimated from like compounds, by learned potentials and a fit to DFT's volumes"}, "ground_state": {"method": "r²SCAN", "program": "our DFT code", "energy_above_hull_meV_per_atom": 0, "magnetic_order": "none"}, "run_times": {"this_property": ["Our DFT code, r²SCAN single point with Bader charges (11 atoms, 243 k-points): 18 s on 4 vCPUs (Intel Xeon)."]}}